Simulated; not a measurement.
{"material": "P6₃/mmc Mg(10-10) on P6₃mc GaN(10-10)", "family": "metals on semiconductors and insulators", "design": {"substrate": "GaN", "film": "Mg", "fit": 1}, "method": "One abrupt interface between two stoichiometric slabs in vacuum, at 0 K, with the film strained to the substrate. Indices are on the axes of each space group's standard setting. Each crystal was relaxed beforehand in r²SCAN+rVV10 in VASP. The learned potential PET-MAD ranked its faces and endings, and with D3 chose the arrangement, and but for magnetic metals and some other magnets set the film's thinning and inner displacements and each slab's far face, which DFT holds as they are. r²SCAN+rVV10 in our DFT code (PAW, 480 eV, dipole correction) relaxed up to 6 Å on each side of the interface, and the same atoms of each slab alone, for up to three pairs of endings. The values are those of the pair with the highest work of separation less the cost of its two cuts, which is the potential's less what the bare slabs gain in DFT. Band edges are those of the unstrained bulk crystals in HSE06, plus any spin–orbit shift from r²SCAN in VASP, lined up by the atoms' potentials in each slab's middle, and followed to the interface along any field there.", "check_against_measurements": {"summary": "The barriers were compared with published measurements on 249 pairs, whatever face was measured and with a pair's two barriers related by its measured gap, and were 0.45 eV off for electrons and 0.53 for holes (root mean square), with the largest misses on wide gaps. Their differences between two substrates under one metal beat predicting none, though for electrons only narrowly without the gaps of over 5 eV, but those between two metals on one substrate didn't: they were 0.44 eV off against 0.38, though 70% of those measured at 0.2 eV or more had the right sign. The works were compared with those of 62 pairs, mostly from liquid drops on ceramics or glass and then raised by 28% (the median by which the solid metals' calculated surface energies exceed their liquids' measured surface tensions), and were 0.76 J/m² too high on average, most of all on nitrides, SiC and diamond, and their differences were worse than predicting none (1.04 against 0.54 J/m²). The dipole is unchecked. Where two metals' barriers were calculated to differ by 0.65 eV or more, the measured difference was typically a third of that, so a ranking of metals is the calculation's, and may not hold in real contacts. The 25 electron barriers that were calculated at 0.6 eV or less, with 1.5 eV or more for holes, were 0.5 eV too low on average. About a fifth of the library was added after this comparison: most of its magnets, ordered alloys and semimetals, every crystal of over 24 atoms, and those with Pr, Nd or a noble gas. Eleven electron barriers with those metals, seven of them Cr's, were then 0.77 eV off, or 0.43 without Cr on BN, which was 2.2 eV too low. Three more were stopped unfinished.", "properties": {"electron barrier": {"bar": "missed, with an error in a change of substrate of 0.63 eV, against a bar of 0.40 and 1.31 for predicting no change", "least_change_taken_as_resolved": "0.65 eV"}, "hole barrier": {"bar": "missed, with an error in a change of substrate of 0.80 eV, against a bar of 0.40 and 1.71 for predicting no change", "least_change_taken_as_resolved": "0.8 eV"}}, "failed": {"a barrier's change between two metals on one substrate": "an error of 0.44 eV, against a bar of 0.40 and 0.38 for predicting no change", "work of separation": "an error in a change of 1.04 J/m², against a bar of 0.45 and 0.54 for predicting no change"}}, "known_limit": "Against measurements of liquid metals on crystals with a gap, this method's works of separation did worse than predicting no change. They are those of ideal, clean faces, and can be many times the measured ones, above all on diamond, SiC and nitrides.", "warnings": ["Nothing tests how far the two crystals would react in time, or whether this interface could be grown. Other faces, endings or oxygen contents can give very different values."], "substrate": {"formula": "GaN", "space_group": "P6_3mc", "lattice_lengths_A": [3.182, 3.182, 5.183], "face": "(10-10)", "cells_in_the_ending": 1, "outer_planes_before_relaxing": "GaN, GaN at 0.9 Å, GaN at 2.8 Å", "on_the_relaxed_bare_face": "each element's outermost atom lies at a depth of 0.0 Å for N and 0.2 Å for Ga", "hse06_gap_eV": 3.2, "r2scan_rvv10_gap_without_spin_orbit_coupling_eV": 2.32, "spin_orbit_coupling_included": true, "bare_ionisation_energy_eV": 6.54, "bare_electron_affinity_eV": 3.34}, "film": {"formula": "Mg", "space_group": "P6_3/mmc", "lattice_lengths_A": [3.142, 3.142, 5.236], "face": "(10-10)", "cells_in_the_ending": 1, "outer_planes_before_relaxing": "Mg, Mg at 0.9 Å, Mg at 2.7 Å", "note": "The lattice lengths are the unstrained crystal's, and the bare levels the strained film's.", "bare_work_function_eV": 3.59}, "fit": "1 cell of Mg(10-10) on 1 of GaN(10-10), with [1-210] along [1-210], in 16.5 Å² and 38 atoms; the film is strained by +1.3% and −1.0% in the plane and −0.2% along its normal", "values": {"electron_barrier_eV": 1.47, "hole_barrier_eV": 1.73, "work_of_separation_J_per_m2": 2.2, "shortest_distance_across_A": 2.01, "interface_dipole_eV": -1.22}, "standard_errors": {}, "definitions": {"electron_barrier_eV": "The substrate's conduction edge less the Fermi level.", "hole_barrier_eV": "The Fermi level less the substrate's valence edge.", "work_of_separation_J_per_m2": "The energy to part the interface into two relaxed slabs, with the film still strained.", "shortest_distance_across_A": "The shortest distance between an atom of the substrate and one of the film.", "interface_dipole_eV": "How far joining raises the film's levels against the substrate's, from where a common vacuum level puts them."}, "search": ["the learned potential PET-MAD, with D3's dispersion, relaxed 32 placings, and has a work of separation of 2.22 J/m² for this one", "GaN ends, before relaxing and in one cell of its face, in GaN, GaN at 0.9 Å, GaN at 2.8 Å", "Mg ends, before relaxing and in one cell of its face, in Mg, Mg at 0.9 Å, Mg at 2.7 Å"], "other_endings": [], "bonding": "shortest distance across 2.01 Å (Mg–N, the film's atom first); contacts within 1.17 times their covalent radii and 0.7 Å of both atoms' shortest: Mg–N 6.1 per nm² at 2.01 Å", "structure": {"cell_A": [[3.182, 0.0, 0.0], [0.0, 5.183, 0.0], [0.0, 0.0, 44.8]], "symbols": "Ga N Ga N Ga N Ga N Ga N Ga N Ga N Ga N Ga N Ga N Ga N Ga N Ga N Ga N Mg Mg Mg Mg Mg Mg Mg Mg Mg Mg", "substrate_atoms": 28, "positions_from_the_learned_potential_A": [[3.18, 5.01, 7.19], [0.0, 3.22, 6.93], [1.59, 2.61, 7.73], [1.59, 0.66, 7.81], [1.59, 5.16, 9.71], [1.59, 3.22, 9.65], [0.0, 2.61, 10.56], [3.18, 0.65, 10.57], [3.18, 5.18, 12.41], [3.18, 3.23, 12.41], [1.59, 2.59, 13.33], [1.59, 0.64, 13.33], [1.59, 5.18, 15.17], [1.59, 3.23, 15.17], [0.0, 2.59, 16.09], [0.0, 0.64, 16.09], [3.18, 5.18, 17.92], [3.18, 3.23, 17.92], [1.59, 2.59, 18.84], [1.59, 0.64, 18.84], [1.59, 0.0, 20.67], [1.59, 3.23, 20.68], [0.0, 2.59, 21.59], [3.18, 0.64, 21.57], [3.18, 0.01, 23.41], [0.0, 3.25, 23.44], [1.59, 2.59, 24.36], [1.59, 0.66, 24.27], [3.17, 2.89, 37.87], [1.58, 0.3, 37.12], [1.58, 2.89, 35.19], [3.17, 0.3, 34.35], [3.17, 2.9, 32.49], [1.58, 0.3, 31.59], [1.58, 2.89, 29.76], [3.18, 0.29, 28.86], [3.17, 2.85, 27.04], [1.58, 0.16, 26.22]], "relaxed_positions_A": [[3.18, 5.01, 7.19], [0.0, 3.22, 6.93], [1.59, 2.61, 7.73], [1.59, 0.66, 7.81], [1.59, 5.16, 9.71], [1.59, 3.22, 9.65], [0.0, 2.61, 10.56], [3.18, 0.65, 10.57], [3.18, 5.18, 12.41], [3.18, 3.23, 12.41], [1.59, 2.59, 13.33], [1.59, 0.64, 13.33], [1.59, 5.18, 15.17], [1.59, 3.23, 15.17], [0.0, 2.59, 16.09], [0.0, 0.64, 16.09], [3.18, 5.18, 17.92], [3.18, 3.23, 17.92], [1.59, 2.59, 18.84], [1.59, 0.64, 18.84], [1.59, 0.0, 20.67], [1.59, 3.23, 20.68], [-0.0, 2.59, 21.6], [3.18, 0.64, 21.57], [3.18, 0.02, 23.41], [-0.0, 3.25, 23.45], [1.59, 2.59, 24.38], [1.59, 0.66, 24.28], [3.17, 2.87, 37.99], [1.58, 0.28, 37.24], [1.58, 2.87, 35.31], [3.18, 0.28, 34.47], [3.18, 2.87, 32.62], [1.59, 0.28, 31.71], [1.59, 2.87, 29.85], [3.18, 0.26, 28.89], [3.18, 2.82, 27.07], [1.59, 0.14, 26.21]], "largest_force_eV_per_A": 0.015}, "run_times": ["structure search with the learned potential PET-MAD and D3 (38 atoms): 78 s on 16 vCPUs (AMD EPYC).", "r²SCAN+rVV10 potentials and edges of a bulk crystal in our DFT code (4 atoms): 6 s on 16 vCPUs (Intel Xeon).", "HSE06 band edges of a bulk crystal in our DFT code (4 atoms): 9 s on 16 vCPUs (Intel Xeon).", "r²SCAN+rVV10 relaxation of a slab in our DFT code, 3 runs (10 to 38 atoms): 13 to 151 s each on 16 vCPUs (AMD EPYC, Intel Xeon).", "r²SCAN+rVV10 single point of a slab in our DFT code, 3 runs (10 to 38 atoms): 9 to 57 s each on 16 vCPUs (AMD EPYC, Intel Xeon)."]}